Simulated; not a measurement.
{"formula": "Cs3SnF7", "space_group": "P4/mbm", "property": "phonon spectrum", "method": {"name": "harmonic phonons by finite displacements in r²SCAN", "program": "Our DFT code for the forces and phonopy 4.13 for the interpolation, with our own scripts for the force constants and sums", "known_error": "In our tests of r²SCAN, 11 of 136 crystals with a measured structure had an imaginary mode, and in 7 crystals whose lowest mode was at 20i to 73i cm⁻¹, VASP's lay within 9 cm⁻¹ of it."}, "notes": ["The force constants are from frozen waves at 6 distinct wavevectors, on a superlattice that is at least 12 Å across.", "The LO–TO splitting is from Born charges and ε∞ found by perturbation theory in our DFT code with r²SCAN.", "The optical frequencies at Γ are without the shift of the longitudinal modes.", "The zone's boundary is listed only where a wave doubles the cell.", "The dispersion's lines are in the reciprocal axes of the conventional cell, and run from Γ up to the wave that doubles the primitive cell. A point with * is interpolated, which is least sure for the lowest branches, and can make a real mode imaginary. At ζ = 0 the longitudinal modes have their shift for that direction.", "A negative frequency is an imaginary one.", "The values leave out spin–orbit coupling.", "The remaining notes are on the crystal's structure and ground state.", "The gap of a halide in r²SCAN is typically 25 to 35% too narrow, by our tests."], "caution": "Some of these results are doubtful; see the notes after them.", "structure": {"cell": {"a": 8.522, "c": 6.406}, "sites": [["Cs", "2a", 0, 0, 0], ["Cs", "4h", 0.1916, 0.6916, 0.5], ["Sn", "2d", 0, 0.5, 0], ["F", "2b", 0, 0, 0.5], ["F", "4g", 0.1636, 0.6636, 0], ["F", "8k", 0.3864, 0.8864, 0.2218]], "relaxed_in": "r²SCAN", "starting_structure": "a guess, made by putting other elements into another crystal's structure, and relaxing or resizing it with learned potentials"}, "values": {"has_imaginary_modes": true, "most_imaginary_frequency_cm-1": -20, "most_imaginary_at": "M", "highest_frequency_cm-1": 585, "optical_frequencies_at_gamma_cm-1": [14, 16, 32, 37, 37, 46, 46, 48, 53, 53, 58, 58, 61, 63, 64, 66, 68, 70, 70, 70, 70, 72, 84, 84, 84, 90, 90, 90, 99, 106, 106, 142, 143, 143, 147, 152, 152, 162, 176, 232, 234, 234, 238, 238, 240, 242, 242, 243, 248, 248, 248, 471, 471, 473, 485, 546, 546, 553, 554, 566, 566, 569, 569], "highest_longitudinal_frequency_at_gamma_cm-1": 583, "frequencies_at_zone_boundary_cm-1": {"M": [-20, -20, 14, 14, 30, 30, 44, 44, 50, 50, 51, 51, 52, 52, 54, 54, 60, 60, 66, 66, 77, 77, 79, 79, 80, 80, 85, 85, 90, 90, 92, 92, 107, 107, 144, 144, 153, 153, 159, 159, 169, 169, 232, 232, 234, 234, 236, 236, 242, 242, 244, 244, 266, 266, 471, 471, 481, 481, 546, 546, 553, 553, 569, 569, 575, 575], "A": [-8, -8, 22, 22, 40, 40, 46, 46, 47, 47, 55, 55, 55, 55, 60, 60, 62, 62, 68, 68, 80, 80, 82, 82, 88, 88, 90, 90, 93, 93, 104, 104, 112, 112, 145, 145, 146, 146, 152, 152, 173, 173, 232, 232, 232, 232, 234, 234, 245, 245, 256, 256, 266, 266, 475, 475, 482, 482, 543, 543, 563, 563, 565, 565, 569, 569], "X": [14, 14, 24, 24, 29, 29, 39, 39, 47, 47, 48, 48, 56, 56, 60, 60, 64, 64, 66, 66, 67, 67, 72, 72, 78, 78, 80, 80, 93, 93, 95, 95, 126, 126, 144, 144, 145, 145, 154, 154, 169, 169, 233, 233, 234, 234, 240, 240, 242, 242, 244, 244, 264, 264, 471, 471, 478, 478, 553, 553, 556, 556, 569, 569, 570, 570], "Z": [17, 35, 35, 35, 40, 40, 42, 42, 42, 45, 45, 50, 52, 57, 57, 59, 66, 66, 69, 70, 71, 74, 74, 76, 88, 89, 89, 90, 90, 103, 107, 107, 108, 133, 143, 143, 144, 145, 151, 151, 165, 179, 231, 232, 234, 234, 240, 240, 242, 246, 246, 250, 260, 271, 472, 481, 481, 482, 543, 543, 556, 558, 558, 568, 569, 585], "R": [25, 25, 27, 27, 39, 39, 40, 40, 45, 45, 50, 50, 58, 58, 62, 62, 67, 67, 68, 68, 76, 76, 78, 78, 84, 84, 87, 87, 96, 96, 115, 115, 126, 126, 129, 129, 146, 146, 151, 151, 173, 173, 232, 232, 234, 234, 237, 237, 246, 246, 252, 252, 265, 265, 475, 475, 482, 482, 547, 547, 558, 558, 567, 567, 569, 569]}, "dispersion_cm-1": {"(ζ, 0, 0)": {"ζ = 0": [0, 0, 0, 14, 16, 32, 37, 40, 46, 48, 49, 53, 58, 58, 58, 61, 63, 64, 66, 68, 70, 70, 70, 71, 72, 84, 84, 84, 90, 90, 92, 99, 106, 135, 142, 143, 147, 151, 152, 156, 162, 175, 232, 234, 234, 238, 240, 241, 242, 243, 247, 248, 248, 269, 471, 471, 473, 485, 546, 553, 554, 566, 566, 569, 569, 572], "ζ = 1/4*": [13, 15, 16, 21, 22, 30, 31, 39, 46, 48, 52, 54, 57, 58, 58, 59, 64, 64, 65, 65, 66, 70, 72, 73, 76, 79, 82, 84, 89, 92, 93, 98, 112, 134, 143, 143, 146, 149, 153, 154, 164, 174, 232, 234, 234, 237, 240, 241, 241, 242, 243, 246, 257, 268, 471, 471, 474, 483, 549, 553, 553, 563, 567, 569, 569, 571], "ζ = 1/2": [14, 14, 24, 24, 29, 29, 39, 39, 47, 47, 48, 48, 56, 56, 60, 60, 64, 64, 66, 66, 67, 67, 72, 72, 78, 78, 80, 80, 93, 93, 95, 95, 126, 126, 144, 144, 145, 145, 154, 154, 169, 169, 233, 233, 234, 234, 240, 240, 242, 242, 244, 244, 264, 264, 471, 471, 478, 478, 553, 553, 556, 556, 569, 569, 570, 570]}, "(ζ, ζ, 0)": {"ζ = 0": [0, 0, 0, 14, 16, 32, 37, 40, 46, 48, 49, 53, 58, 58, 58, 61, 63, 64, 66, 68, 70, 70, 70, 71, 72, 84, 84, 84, 90, 90, 92, 99, 106, 135, 142, 143, 147, 151, 152, 156, 162, 175, 232, 234, 234, 238, 240, 241, 242, 243, 247, 248, 248, 269, 471, 471, 473, 485, 546, 553, 554, 566, 566, 569, 569, 572], "ζ = 1/4*": [-6, 14, 15, 15, 28, 29, 36, 42, 43, 51, 52, 52, 54, 55, 60, 60, 61, 64, 64, 65, 65, 74, 75, 76, 76, 77, 84, 85, 90, 90, 95, 97, 107, 128, 143, 146, 146, 151, 153, 158, 166, 172, 231, 234, 234, 236, 238, 240, 242, 242, 243, 245, 260, 268, 471, 471, 476, 483, 546, 553, 553, 557, 569, 569, 570, 574], "ζ = 1/2": [-20, -20, 14, 14, 30, 30, 44, 44, 50, 50, 51, 51, 52, 52, 54, 54, 60, 60, 66, 66, 77, 77, 79, 79, 80, 80, 85, 85, 90, 90, 92, 92, 107, 107, 144, 144, 153, 153, 159, 159, 169, 169, 232, 232, 234, 234, 236, 236, 242, 242, 244, 244, 266, 266, 471, 471, 481, 481, 546, 546, 553, 553, 569, 569, 575, 575]}, "(0, 0, ζ)": {"ζ = 0": [0, 0, 0, 16, 32, 37, 37, 46, 46, 46, 48, 53, 53, 58, 58, 61, 63, 64, 68, 70, 70, 70, 70, 70, 72, 84, 84, 84, 90, 90, 90, 106, 106, 138, 142, 143, 143, 147, 152, 152, 162, 176, 232, 234, 234, 238, 238, 240, 241, 243, 248, 248, 248, 272, 471, 471, 473, 485, 546, 546, 554, 566, 566, 569, 569, 583], "ζ = 1/4*": [20, 24, 24, 33, 35, 39, 39, 44, 44, 49, 51, 51, 52, 59, 59, 59, 61, 61, 61, 69, 73, 74, 78, 78, 84, 86, 86, 87, 89, 89, 99, 106, 106, 135, 143, 143, 143, 146, 151, 151, 164, 177, 231, 234, 234, 234, 239, 239, 242, 247, 247, 249, 254, 272, 473, 476, 476, 483, 545, 545, 555, 562, 562, 569, 569, 584], "ζ = 1/2": [17, 35, 35, 35, 40, 40, 42, 42, 42, 45, 45, 50, 52, 57, 57, 59, 66, 66, 69, 70, 71, 74, 74, 76, 88, 89, 89, 90, 90, 103, 107, 107, 108, 133, 143, 143, 144, 145, 151, 151, 165, 179, 231, 232, 234, 234, 240, 240, 242, 246, 246, 250, 260, 271, 472, 481, 481, 482, 543, 543, 556, 558, 558, 568, 569, 585]}}, "density_of_states": {"bin_width_cm-1": 40, "percent_of_modes": [9, 27, 13, 10, 3, 9, 9, 0, 0, 0, 0, 5, 2, 5, 7], "percent_imaginary": 0.5}, "mean_frequency_cm-1": null, "zero_point_energy_meV_per_atom": null, "vibrational_entropy_J_per_K_mol_atoms": null, "isochoric_heat_capacity_J_per_K_mol_atoms": null}, "ground_state": {"method": "r²SCAN", "program": "our DFT code", "energy_above_hull_meV_per_atom": 4, "magnetic_order": "none"}, "notes_on_the_results": {"notes": ["There are imaginary modes at 2 of the 6 wavevectors that were calculated. The lowest calculated mode is 20i cm⁻¹ at M. It has 59% of its kinetic energy on Cs and 41% on F, and moves the atoms mostly perpendicular to c. F moves furthest. So the crystal would probably distort at 0 K, unless zero-point motion prevents it. Heat can make such a structure stable, which harmonic phonons can't show.", "The sums over the modes don't count as values, since they need every mode to be real. With every imaginary mode, which is 0.5% of all, taken as a real one of the same size, the sums over the zone give a mean frequency of 193 cm⁻¹, a zero-point energy of 35.9 meV per atom, and at 298 K an entropy of 38.9 and a heat capacity of 22.4 J/(K·mol of atoms). The lowest gap in the spectrum runs from 179 to 231 cm⁻¹."]}, "run_times": {"this_property": ["Our DFT code, r²SCAN single point (22 atoms, 32 k-points): 24 s on 4 vCPUs (Intel Xeon).", "Our DFT code, r²SCAN single point, 52 runs: from 6 s (22 atoms, 32 k-points) to 46 s (44 atoms, 16 k-points) on 16 vCPUs, summing to 14 min.", "Our DFT code, r²SCAN DFPT permittivity and Born charges with their ground state (22 atoms, 24 k-points, further k-points of its own for the field's response): 22 s on 16 vCPUs (Intel Xeon).", "phonopy, phonon spectrum and thermal properties from given force constants (22 atoms): 5 s on 4 vCPUs (Intel Xeon).", "phonopy, phonon density of states from given force constants (22 atoms): 2 s on 4 vCPUs (Intel Xeon).", "phonopy, phonon dispersion from given force constants (22 atoms): 2 s on 4 vCPUs (Intel Xeon).", "Together these used 3.9 vCPU-hours."]}}